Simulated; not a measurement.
{"formula": "MgNb2O4", "space_group": "Pbcm", "property": "effective masses", "method": {"name": "r²SCAN without spin–orbit coupling or phonons, as the bare bands' conductivity masses, averaged over each edge's carriers at 300 K", "program": "The DFT code and BoltzTraP2 26.3.1", "known_error": "In our tests against HSE06 with spin–orbit coupling, r²SCAN's mean masses were 8% off for the electrons of 12 semiconductors and 13% off for the holes of nine, which were mostly too light."}, "notes": ["A carrier's mass is the harmonic mean over directions.", "The distance to the next band is the least at one k-point, among the states within 0.1 eV of the edge.", "Coordinates of k are in the reciprocal axes of the conventional cell.", "The remaining notes are on the crystal's structure and ground state.", "The crystal lies 37 meV per atom above another structure of this formula, one from our own calculations in space group Pnnm.", "The gap in r²SCAN is typically 20 to 30% too narrow, by our tests."], "structure": {"cell": {"a": 4.997, "b": 11.007, "c": 5.773}, "sites": [["Mg", "4d", 0.1876, 0.0034, 0.25], ["Nb", "4c", 0.344, 0.25, 0], ["Nb", "4d", 0.1603, 0.7443, 0.25], ["O", "4d", 0.477, 0.866, 0.25], ["O", "4d", 0.4948, 0.1298, 0.25], ["O", "8e", 0.0082, 0.1267, 0.5032]], "relaxed_in": "r²SCAN", "starting_structure": "a guess, made by putting other elements into another crystal's structure, and relaxing or resizing it with learned potentials"}, "values": {"electron_mass_mₑ": 1.1, "electron_masses_by_direction_mₑ": {"along b": 0.87, "along c": 1.4, "along a": 1.4}, "electron_density_of_states_mass_mₑ": 2.2, "effective_density_of_conduction_states_at_300_K_per_cm3": 8.1e+19, "conduction_bottom_at": "near k = (0, 0, 0.4)", "distance_to_the_next_conduction_band_eV": 0.0, "hole_mass_mₑ": 0.75, "hole_masses_by_direction_mₑ": {"along c": 0.68, "along a": 0.69, "along b": 0.94}, "hole_density_of_states_mass_mₑ": 0.74, "effective_density_of_valence_states_at_300_K_per_cm3": 1.6e+19, "valence_top_at": "Γ", "distance_to_the_next_valence_band_eV": 0.49}, "ground_state": {"method": "r²SCAN", "program": "dft", "energy_above_hull_meV_per_atom": 37, "magnetic_order": "none"}, "run_times": {"this_property": ["r²SCAN single point with band energies, 6 runs (28 atoms, 36 k-points): from 8 s (bands at 40 k-points) to 29 s (bands at 320 k-points) on 16 vCPUs (AMD EPYC), summing to 1.9 min.", "r²SCAN single point with band energies (28 atoms, 36 k-points, bands at 1 k-point): 14 s on 4 vCPUs (AMD EPYC).", "BoltzTraP2, band interpolation and Boltzmann transport (28 atoms, 6 bands, 571 irreducible k-points): 15 s on 4 vCPUs (AMD EPYC).", "Together these used 32 vCPU-minutes."]}}